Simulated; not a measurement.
{"title": "Diffusion of Zn through Ta₂N, as an interstitial", "series": ["Guests in Ta₂N, between the sites", "Zn in conducting nitrides, between the sites"], "method": "Plane-wave PAW DFT in our DFT code, in a neutral periodic cell of the ideal crystal, of fixed size, at 0 K, with no zero-point energy or spin–orbit coupling. The learned potential PET-OMat-S 1.0 proposed starting structures, and gives none of the values. r²SCAN relaxed them with quicker settings: a 2×2×2 k-mesh, a smearing of 0.2 eV, coarser grids, larger cores for a host's late metals, and plane waves that fade out around 390 eV. r²SCAN's energies are single points at those structures, on a 6×6×6 mesh (interpolated from a coarser one) with that cutoff at 510 eV and a search for lower electronic and magnetic states, and are extrapolated from a smearing of 0.1 eV to none. PBEsol, RPBE and optB86b-vdW gave single points on the coarse mesh, with spin only where r²SCAN has moments and with those structures stretched to each one's own lattice, and take r²SCAN's correction for the mesh. Tantalum has 13 valence electrons.", "search": "The potential found 20 forms and tried 74 paths between them. r²SCAN then made 27 relaxations, screened the saddles that could matter by single points, and made 16 climbing-image elastic bands, from bent starts. No saddle's vibrations were calculated. The search lets the guest push out a host atom that stays near, but adds no other defect to the ideal crystal. This is diffusion through the perfect lattice, while in a real film grain boundaries are often much faster.", "definitions": "The migration barrier is the highest saddle of the lowest path found on which the guest can travel without end, over the defect's lowest form. The highest saddle over the guest's own element is the solution energy plus the barrier. The guest comes from hexagonal close-packed Zn. A relaxation volume is by how much the defect would swell the crystal at a fixed shape (which the bulk modulus also assumes), and directions are on the conventional cell's three axes.", "known_errors": "Interstitials' barriers in compounds haven't been checked against measurements. In tests, a final mesh 1.6 times as dense moved 9 barriers by 0.01 eV on average (0.4% of their size, and 0.03 eV at most), and 21 vacancies' formation energies by 0.03 eV on average (1.4% of their size, and 0.13 eV at most). Cells of twice the size moved 14 barriers by 0.09 eV on average (3.0% of their size, and 0.39 eV at most), and 12 vacancies' formation energies by 0.07 eV on average (2.3% of their size, and 0.29 eV at most). VASP in our DFT code's place moved 7 barriers by 0.01 eV on average (0.3% of their size, and 0.02 eV at most), and 4 vacancies' formation energies by 0.01 eV on average (0.3% of their size, and 0.02 eV at most). The search can miss a lower path or form. Of 53 routes that a test searched again, twice as hard and with other potentials, 4 ended with a saddle or a resting form over 0.1 eV lower, and 2 with one that much higher, by up to 23% of the barrier. ", "host": {"name": "Ta₂N", "structure": "ε-Fe₂N type, a hexagonal metal with half its octahedral holes filled", "space_group": "P-31m (162)", "r²SCAN lattice constants, Å": [5.29, 5.29, 4.931], "r²SCAN bulk modulus, GPa": 298, "supercell": "108 sites, at least 11.67 Å from their images", "formation energy, eV per atom": {"r²SCAN": -1.03, "PBEsol": -1.06, "RPBE": -0.78, "optB86b-vdW": -1.03}, "r²SCAN mean Bader charges, e": {"Ta": 0.93, "N": -1.86}, "r²SCAN chemical potentials, in eV from the pure elements'": {"Ta-rich": {"Ta": 0.0, "N": -3.09}, "N-rich": {"Ta": -1.54, "N": 0.0}}}, "values": {"migration barrier, eV": {"r²SCAN": 1.5, "PBEsol": 1.42, "RPBE": 1.36, "optB86b-vdW": 1.4}, "solution energy, eV": {"r²SCAN": 5.52, "PBEsol": 5.48, "RPBE": 5.55, "optB86b-vdW": 5.33}, "highest saddle over the guest's own element, eV": {"r²SCAN": 7.02, "PBEsol": 6.91, "RPBE": 6.91, "optB86b-vdW": 6.73}, "directions": "That barrier is for travel within the (0 0 1) plane or any equivalent.", "migration barrier in all three dimensions, eV": {"r²SCAN": 2.94, "PBEsol": 3.06, "RPBE": 2.66, "optB86b-vdW": 2.99}, "with the guest never resting on a host atom's site": {"lowest such form over the lowest of all, eV": {"r²SCAN": 0.03, "PBEsol": 0.0, "RPBE": 0.01, "optB86b-vdW": 0.0}, "migration barrier from that form, eV": {"r²SCAN": 1.47, "PBEsol": 1.42, "RPBE": 1.35, "optB86b-vdW": 1.4}}, "agreement": "r²SCAN, PBEsol, RPBE and optB86b-vdW put the migration barrier from 1.36 to 1.50 eV, a spread of 9% of r²SCAN's value."}, "rates": {"about": "Each is log₁₀ of a rate in s⁻¹, as ν exp(−E/kT) with that functional's energy. ν is 3.3 THz, the frequency in a sine-shaped well of the limiting hop's r²SCAN height, length and mass. That leaves out the entropy and the number of equivalent hops, which can add two or more decades, and an error of 0.1 eV is 0.75 decades at 400 °C.", "one interstitial's passages over the highest saddle": {"100 °C": {"r²SCAN": -7.8, "PBEsol": -6.7, "RPBE": -5.8, "optB86b-vdW": -6.4}, "400 °C": {"r²SCAN": 1.3, "PBEsol": 1.9, "RPBE": 2.3, "optB86b-vdW": 2.0}, "800 °C": {"r²SCAN": 5.5, "PBEsol": 5.8, "RPBE": 6.1, "optB86b-vdW": 5.9}}}, "the lowest form, in r²SCAN": {"form": "The guest is on a site of N, 0.23 Å from its centre. An atom of N (2.7 Å from the guest) lies off the sites, 2.17 Å from an atom of Ta.", "guest's nearest atoms' distances, Å": {"Ta": [2.35, 2.35, 2.35, 2.42, 2.42, 2.42], "N": [2.65]}, "guest's Bader charge, e": -1.19, "guest's Bader volume, Å³": 14.6, "guest's moment, μB": 0.0, "relaxation volume, Å³": 16.9, "atoms around the guest (x y z from it, Å)": "Ta -0.85 1.83 -1.20; Ta 2.01 -0.18 -1.20; Ta -1.16 -1.65 -1.20; Ta 0.85 1.68 1.53; Ta 1.03 -1.57 1.53; Ta -1.88 -0.11 1.53; N 0.00 0.00 2.65; N 0.02 3.14 0.24; N 2.71 -1.59 0.24; N -2.73 -1.55 0.24"}, "the highest saddle, in r²SCAN": {"on a hop in which": "the guest moves 3.05 Å", "guest's nearest atoms' distances, Å": {"Ta": [2.21, 2.21, 2.61, 2.61, 2.61, 2.61], "N": [2.72, 2.72]}, "guest's Bader charge, e": -0.72, "guest's Bader volume, Å³": 13.3, "guest's moment, μB": 0.0, "relaxation volume, Å³": 14.9, "atoms around the guest (x y z from it, Å)": "Ta 0.67 -1.17 1.75; Ta -0.68 1.17 -1.75; Ta 2.17 -0.78 -1.22; Ta -0.41 -2.27 -1.22; Ta 0.41 2.27 1.22; Ta -2.17 0.78 1.22; N 1.36 -2.35 0.01; N -1.36 2.35 -0.01; N 1.31 0.81 -2.56; N 1.35 0.73 2.56; N -1.31 -0.80 2.56; N -1.35 -0.73 -2.56; Ta 3.05 0.74 1.24; Ta -2.16 -2.27 1.24; Ta 2.16 2.27 -1.24; Ta -3.05 -0.74 -1.24"}, "path": {"about": "Energies here are r²SCAN's with the quicker settings, over form A, which is the lowest with the final ones. These hops can be repeated without end, and each round advances the guest by 2.65 Å along [0 1 0] on average.", "forms": {"A": {"energy, eV": 0.0, "form": "The guest is on a site of N, 0.23 Å from its centre. An atom of N (2.7 Å from the guest) lies off the sites, 2.17 Å from an atom of Ta."}, "B": {"energy, eV": 0.17, "form": "The guest lies off the sites, 2.14 Å from the nearest."}}, "hops": [{"from": "B", "to": "B", "in which": "the guest moves 3.05 Å", "top, eV": 1.53}]}, "run_times": ["r²SCAN relaxation of the perfect supercell, in our DFT code (108 atoms): 62 s on 16 vCPUs (AMD EPYC).", "r²SCAN single points at the full cutoff, on the fine mesh with a search for lower electronic states, and on the coarse mesh, in our DFT code, 6 runs (108 to 109 atoms): 356 to 1,218 s each on 32 vCPUs (AMD EPYC, Intel Xeon).", "single points in PBEsol, RPBE, optB86b-vdW, in our DFT code, 2 runs (108 to 109 atoms): 112 to 968 s each on 8 vCPUs (AMD EPYC, AMD EPYC 9755).", "relaxations of a reference crystal or molecule in each functional, in our DFT code, 8 runs (1 to 9 atoms): 5 to 60 s each on 8 vCPUs (AMD EPYC).", "a search for forms and paths with the learned potential PET-OMat-S 1.0, which only proposes structures (109 atoms): 2,180 s on 8 vCPUs (AMD EPYC).", "a stretch of the search for the lowest path, which is many r²SCAN relaxations and elastic bands, in our DFT code, 7 runs (109 atoms): 4 to 4,394 s each on 16 vCPUs (AMD EPYC, Intel Xeon)."]}